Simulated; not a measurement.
{"material": "Pnma Ni₂Si(101) on R-3m RbLaSe₂(0001)", "family": "metals on semiconductors and insulators", "design": {"substrate": "RbLaSe2", "film": "Ni2Si", "fit": 1}, "method": "One abrupt interface between two stoichiometric slabs in vacuum, at 0 K, with the film strained to the substrate. Indices are on the axes of each space group's standard setting. Each crystal was relaxed beforehand in r²SCAN+rVV10 in VASP. The learned potential PET-MAD ranked its faces and endings, and with D3 chose the arrangement, and but for magnetic metals and some other magnets set the film's thinning and inner displacements and each slab's far face, which DFT holds as they are. r²SCAN+rVV10 in our DFT code (PAW, 480 eV, dipole correction) relaxed up to 6 Å on each side of the interface, and the same atoms of each slab alone, for up to three pairs of endings. The values are those of the pair with the highest work of separation less the cost of its two cuts, which is the potential's less what the bare slabs gain in DFT. Band edges are those of the unstrained bulk crystals in HSE06, plus any spin–orbit shift from r²SCAN in VASP, lined up by the atoms' potentials in each slab's middle, and followed to the interface along any field there.", "check_against_measurements": {"summary": "The barriers were compared with published measurements on 249 pairs, whatever face was measured and with a pair's two barriers related by its measured gap, and were 0.45 eV off for electrons and 0.53 for holes (root mean square), with the largest misses on wide gaps. Their differences between two substrates under one metal beat predicting none, though for electrons only narrowly without the gaps of over 5 eV, but those between two metals on one substrate didn't: they were 0.44 eV off against 0.38, though 70% of those measured at 0.2 eV or more had the right sign. The works were compared with those of 62 pairs, mostly from liquid drops on ceramics or glass and then raised by 28% (the median by which the solid metals' calculated surface energies exceed their liquids' measured surface tensions), and were 0.76 J/m² too high on average, most of all on nitrides, SiC and diamond, and their differences were worse than predicting none (1.04 against 0.54 J/m²). The dipole is unchecked. Where two metals' barriers were calculated to differ by 0.65 eV or more, the measured difference was typically a third of that, so a ranking of metals is the calculation's, and may not hold in real contacts. The 25 electron barriers that were calculated at 0.6 eV or less, with 1.5 eV or more for holes, were 0.5 eV too low on average. About a fifth of the library was added after this comparison: most of its magnets, ordered alloys and semimetals, every crystal of over 24 atoms, and those with Pr, Nd or a noble gas. Eleven electron barriers with those metals, seven of them Cr's, were then 0.77 eV off, or 0.43 without Cr on BN, which was 2.2 eV too low. Three more were stopped unfinished.", "properties": {"electron barrier": {"bar": "missed, with an error in a change of substrate of 0.63 eV, against a bar of 0.40 and 1.31 for predicting no change", "least_change_taken_as_resolved": "0.65 eV"}, "hole barrier": {"bar": "missed, with an error in a change of substrate of 0.80 eV, against a bar of 0.40 and 1.71 for predicting no change", "least_change_taken_as_resolved": "0.8 eV"}}, "failed": {"a barrier's change between two metals on one substrate": "an error of 0.44 eV, against a bar of 0.40 and 0.38 for predicting no change", "work of separation": "an error in a change of 1.04 J/m², against a bar of 0.45 and 0.54 for predicting no change"}}, "known_limit": "Against measurements of liquid metals on crystals with a gap, this method's works of separation did worse than predicting no change. They are those of ideal, clean faces, and can be many times the measured ones, above all on diamond, SiC and nitrides. Our DFT code often warns that a k-mesh, which is shifted off Γ, lacks the crystal's symmetry. For 107 bulk crystals with that warning, the HSE06 gaps were within 0.1 eV of VASP's. Its effect on the slabs is untested.", "warnings": ["Nothing tests how far the two crystals would react in time, or whether this interface could be grown. Other faces, endings or oxygen contents can give very different values."], "caution": "Some of these results are doubtful; see the notes after them.", "substrate": {"formula": "RbLaSe2", "space_group": "R-3m", "lattice_lengths_A": [4.443, 4.443, 23.658], "face": "(0001)", "cells_in_the_ending": 2, "outer_planes_before_relaxing": "Rb, Se₂ at 2.3 Å", "on_the_relaxed_bare_face": "each element's outermost atom lies at a depth of 0.0 Å for Rb, 2.0 Å for Se and 3.6 Å for La", "hse06_gap_eV": 2.87, "r2scan_rvv10_gap_without_spin_orbit_coupling_eV": 2.58, "spin_orbit_coupling_included": true, "bare_ionisation_energy_eV": 2.54, "bare_electron_affinity_eV": -0.33}, "film": {"formula": "Ni2Si", "space_group": "Pnma", "lattice_lengths_A": [4.913, 3.698, 6.996], "face": "(101)", "cells_in_the_ending": 1, "outer_planes_before_relaxing": "NiSi, Ni₂ at 0.5 Å, NiSi at 1.0 Å, NiSi at 2.1 Å", "on_the_relaxed_bare_face": "each element's outermost atom lies at a depth of 0.0 Å for Ni and 0.2 Å for Si", "note": "The lattice lengths are the unstrained crystal's, and the bare levels the strained film's.", "bare_work_function_eV": 4.83}, "fit": "2 cells of Ni₂Si(101) on 4 of RbLaSe₂(0001), with [010] along [1-100], in 68.4 Å² and 120 atoms; the film is strained by +4.0% and +3.9% in the plane and −4.3% along its normal", "values": {"electron_barrier_eV": 2.71, "hole_barrier_eV": 0.16, "work_of_separation_J_per_m2": 0.33, "shortest_distance_across_A": 3.25, "interface_dipole_eV": 2.44}, "standard_errors": {"electron_barrier_eV": 0.2, "hole_barrier_eV": 0.2, "interface_dipole_eV": 0.2}, "definitions": {"electron_barrier_eV": "The substrate's conduction edge less the Fermi level.", "hole_barrier_eV": "The Fermi level less the substrate's valence edge.", "work_of_separation_J_per_m2": "The energy to part the interface into two relaxed slabs, with the film still strained.", "shortest_distance_across_A": "The shortest distance between an atom of the substrate and one of the film.", "interface_dipole_eV": "How far joining raises the film's levels against the substrate's, from where a common vacuum level puts them.", "standard_errors": "Rough allowances for tied endings, a field in a slab, charge in r²SCAN's bands or a semimetal's gap on the k-mesh. They aren't statistical, and leave out the method's own error."}, "search": ["the learned potential PET-MAD, with D3's dispersion, relaxed 32 placings of 3 pairs of endings, and has a work of separation of 0.49 J/m² for this one", "RbLaSe₂(0001) is made neutral by a partly filled outer plane, and ends, before relaxing and in 2 cells of its face, in Rb, Se₂ at 2.3 Å", "Ni₂Si ends, before relaxing and in one cell of its face, in NiSi, Ni₂ at 0.5 Å, NiSi at 1.0 Å, NiSi at 2.1 Å"], "other_endings": ["in the same DFT with Ni₂Si ending in NiSi, Ni₂Si at 0.7 Å, Ni at 1.2 Å, NiSi at 2.2 Å, which ranks 0.06 J/m² behind: electron barrier 2.72 eV, hole barrier 0.15 eV, dipole +2.54 eV and work of separation 0.32 J/m², with a bare work function of 4.94 eV for Ni₂Si and Ni–Rb nearest across (its joined cell's furthest atom, of Rb, moved 0.37 Å; less sure, for charge in r²SCAN's own bands)", "in the same DFT with Ni₂Si ending in Ni₂Si, NiSi at 0.8 Å, NiSi at 1.8 Å, Ni₂Si at 2.4 Å, which ranks 0.19 J/m² behind: electron barrier 2.73 eV, hole barrier 0.14 eV, dipole +2.23 eV and work of separation 0.28 J/m², with a bare work function of 4.63 eV for Ni₂Si and Ni–Rb nearest across (its joined cell's furthest atom, of Ni, moved 0.57 Å; less sure, for charge in r²SCAN's own bands)"], "bonding": "shortest distance across 3.25 Å (Ni–Rb, the film's atom first); contacts within 1.17 times their covalent radii and 0.7 Å of both atoms' shortest: Ni–Rb 5.8 per nm² at 3.25–3.77 Å, Si–Rb 2.9 per nm² at 3.60–3.62 Å", "structure": {"cell_A": [[-6.664, -3.848, 0.0], [4.443, -7.695, 0.0], [0.0, 0.0, 50.4]], "symbols": "Rb Se Se La La Se Se Rb Rb Se Se La La Se Se Rb Rb Se Se La La Se Se Rb Rb Se Se La La Se Se Rb Rb Se Se La La Se Se Rb Rb Se Se La La Se Se Rb Ni Si Ni Ni Ni Si Si Ni Ni Ni Si Ni Ni Si Ni Ni Ni Si Si Ni Ni Ni Si Ni Ni Si Ni Ni Ni Si Si Ni Ni Ni Si Ni Ni Si Ni Ni Ni Si Si Ni Ni Ni Si Ni Ni Si Ni Ni Ni Si Si Ni Ni Ni Si Ni Ni Si Ni Ni Ni Si Si Ni Ni Ni Si Ni", "substrate_atoms": 48, "positions_from_the_learned_potential_A": [[-2.25, -3.87, 7.22], [-4.44, -5.13, 9.26], [2.21, -8.98, 9.22], [0.02, -2.55, 10.82], [-0.02, -10.27, 10.86], [-2.22, -3.85, 12.45], [-0.0, -0.0, 12.45], [-2.22, -1.28, 14.78], [-4.44, -5.13, 14.78], [-4.44, -2.57, 17.11], [-0.0, -2.57, 17.11], [-0.0, -0.0, 18.72], [-2.22, -3.85, 18.72], [-2.22, -1.28, 20.34], [-4.44, -5.13, 20.34], [-0.0, -2.57, 22.67], [-4.44, -2.57, 22.67], [-2.24, -3.85, 24.89], [-2.2, -11.52, 24.91], [-4.46, -5.13, 26.6], [2.24, -8.96, 26.5], [-0.02, -2.56, 28.04], [0.02, -10.23, 28.1], [-2.17, -3.76, 30.26], [-0.03, -7.72, 7.22], [-2.22, -8.98, 9.26], [-0.01, -5.13, 9.22], [2.24, -6.4, 10.82], [-2.25, -6.43, 10.86], [-0.0, -7.7, 12.45], [2.22, -3.85, 12.45], [-0.0, -5.13, 14.78], [-2.22, -8.98, 14.78], [-2.22, -6.41, 17.11], [2.22, -6.41, 17.11], [2.22, -3.85, 18.72], [-0.0, -7.7, 18.72], [-0.0, -5.13, 20.34], [-2.22, -8.98, 20.34], [2.22, -6.41, 22.67], [-2.22, -6.41, 22.67], [-0.03, -7.69, 24.89], [-4.42, -7.67, 24.91], [-2.24, -8.97, 26.6], [0.01, -5.11, 26.52], [2.21, -6.41, 28.04], [-2.2, -6.38, 28.13], [0.09, -7.64, 30.27], [3.13, -6.03, 43.18], [-0.49, -3.62, 42.87], [0.55, -1.57, 42.76], [2.25, -8.36, 42.87], [1.83, -3.79, 42.54], [0.97, -6.14, 42.48], [3.98, -7.51, 41.64], [-1.29, -2.22, 41.18], [2.77, -5.42, 40.91], [0.14, -4.71, 40.82], [1.1, -2.52, 40.69], [1.96, -7.85, 40.41], [0.08, -0.75, 39.59], [0.98, -6.17, 39.25], [1.95, -4.0, 39.08], [-0.74, -3.19, 39.03], [3.31, -6.35, 38.71], [-1.92, -1.13, 38.43], [0.99, -2.34, 37.73], [0.22, -4.85, 37.44], [-0.17, -0.31, 37.14], [1.58, -7.21, 37.07], [2.55, -5.04, 36.89], [-0.99, -2.75, 36.57], [1.56, -3.34, 35.75], [2.43, -8.68, 35.47], [3.4, -6.51, 35.33], [0.78, -5.79, 35.26], [0.37, -1.26, 34.98], [-0.44, -3.68, 34.52], [2.6, -5.1, 33.63], [1.69, -7.41, 33.6], [1.26, -2.8, 33.28], [-1.45, -1.93, 33.38], [4.02, -7.58, 33.26], [0.44, -5.15, 32.99], [-0.2, -7.95, 43.18], [-3.82, -5.54, 42.87], [-2.78, -3.49, 42.76], [-1.08, -10.29, 42.87], [-1.5, -5.72, 42.54], [-2.36, -8.07, 42.48], [0.65, -9.43, 41.64], [-4.62, -4.15, 41.18], [-0.56, -7.34, 40.91], [-3.19, -6.63, 40.82], [-2.23, -4.44, 40.69], [-1.37, -9.78, 40.41], [-3.25, -2.67, 39.59], [-2.35, -8.1, 39.25], [-1.39, -5.92, 39.08], [-4.07, -5.11, 39.03], [-0.02, -8.27, 38.71], [-5.25, -3.06, 38.43], [-2.35, -4.25, 37.73], [-3.12, -6.77, 37.43], [-3.52, -2.23, 37.12], [-1.75, -9.13, 37.07], [-0.77, -6.97, 36.9], [-4.32, -4.67, 36.57], [-1.76, -5.27, 35.78], [-0.9, -10.6, 35.46], [0.06, -8.42, 35.3], [-2.58, -7.71, 35.23], [-2.94, -3.21, 34.98], [-3.78, -5.64, 34.52], [-0.8, -6.93, 33.69], [-1.62, -9.33, 33.59], [-2.02, -4.81, 33.33], [-4.79, -3.89, 33.38], [0.71, -9.54, 33.28], [-2.95, -7.11, 32.95]], "relaxed_positions_A": [[-2.25, -3.87, 7.22], [-4.44, -5.13, 9.26], [2.21, -8.98, 9.22], [0.02, -2.55, 10.82], [-0.02, -10.27, 10.86], [-2.22, -3.85, 12.45], [0.0, 0.0, 12.45], [-2.22, -1.28, 14.78], [-4.44, -5.13, 14.78], [-4.44, -2.57, 17.11], [0.0, -2.57, 17.11], [0.0, 0.0, 18.72], [-2.22, -3.85, 18.72], [-2.22, -1.28, 20.34], [-4.44, -5.13, 20.34], [0.0, -2.57, 22.67], [-4.44, -2.57, 22.67], [-2.24, -3.85, 24.96], [-2.2, -11.52, 24.97], [-4.46, -5.12, 26.63], [2.23, -8.96, 26.55], [-0.02, -2.56, 28.14], [0.02, -10.23, 28.17], [-2.21, -3.79, 30.27], [-0.03, -7.72, 7.22], [-2.22, -8.98, 9.26], [-0.01, -5.13, 9.22], [2.24, -6.4, 10.82], [-2.25, -6.43, 10.86], [0.0, -7.7, 12.45], [2.22, -3.85, 12.45], [0.0, -5.13, 14.78], [-2.22, -8.98, 14.78], [-2.22, -6.41, 17.11], [2.22, -6.41, 17.11], [2.22, -3.85, 18.72], [0.0, -7.7, 18.72], [0.0, -5.13, 20.34], [-2.22, -8.98, 20.34], [2.22, -6.41, 22.67], [-2.22, -6.41, 22.67], [-0.02, -7.69, 24.96], [-4.43, -7.67, 24.97], [-2.24, -8.97, 26.63], [0.01, -5.11, 26.56], [2.21, -6.41, 28.13], [-2.21, -6.38, 28.19], [0.03, -7.66, 30.26], [3.12, -6.02, 43.22], [-0.49, -3.61, 42.91], [0.55, -1.56, 42.8], [2.25, -8.36, 42.91], [1.83, -3.78, 42.58], [0.97, -6.13, 42.52], [3.97, -7.5, 41.68], [-1.3, -2.22, 41.22], [2.77, -5.41, 40.95], [0.13, -4.7, 40.86], [1.09, -2.51, 40.73], [1.95, -7.85, 40.45], [0.07, -0.74, 39.63], [0.98, -6.16, 39.29], [1.94, -3.99, 39.12], [-0.75, -3.18, 39.07], [3.3, -6.34, 38.75], [-1.93, -1.12, 38.47], [1.0, -2.35, 37.74], [0.24, -4.87, 37.46], [-0.16, -0.34, 37.18], [1.58, -7.2, 37.09], [2.55, -5.05, 36.87], [-0.98, -2.77, 36.58], [1.55, -3.32, 35.77], [2.43, -8.69, 35.51], [3.42, -6.54, 35.32], [0.78, -5.79, 35.25], [0.34, -1.21, 34.96], [-0.42, -3.72, 34.53], [2.6, -5.12, 33.61], [1.71, -7.44, 33.62], [1.25, -2.8, 33.3], [-1.46, -1.92, 33.39], [4.01, -7.57, 33.19], [0.44, -5.18, 32.98], [-0.21, -7.94, 43.22], [-3.83, -5.53, 42.91], [-2.79, -3.48, 42.8], [-1.09, -10.28, 42.91], [-1.5, -5.71, 42.58], [-2.37, -8.06, 42.52], [0.64, -9.42, 41.68], [-4.63, -4.14, 41.22], [-0.57, -7.34, 40.95], [-3.2, -6.62, 40.86], [-2.24, -4.43, 40.73], [-1.38, -9.77, 40.45], [-3.26, -2.66, 39.63], [-2.35, -8.09, 39.29], [-1.39, -5.91, 39.12], [-4.08, -5.1, 39.07], [-0.03, -8.26, 38.75], [-5.26, -3.05, 38.47], [-2.34, -4.26, 37.75], [-3.1, -6.81, 37.46], [-3.49, -2.26, 37.17], [-1.76, -9.12, 37.09], [-0.77, -6.98, 36.89], [-4.31, -4.7, 36.57], [-1.77, -5.26, 35.81], [-0.89, -10.61, 35.51], [0.08, -8.45, 35.32], [-2.58, -7.72, 35.23], [-2.97, -3.18, 34.97], [-3.77, -5.66, 34.52], [-0.8, -6.94, 33.71], [-1.61, -9.36, 33.62], [-2.03, -4.8, 33.36], [-4.8, -3.86, 33.39], [0.69, -9.53, 33.26], [-2.93, -7.13, 32.94]], "largest_force_eV_per_A": 0.018}, "notes_on_the_results": {"warnings": ["RbLaSe₂'s bare levels, and so the dipole, are those of its partly filled plane, and may be far from a real surface's. So may the line-up, where the crystals hardly bond.", "The Fermi level has reached r²SCAN's own valence band, whose carriers hold it back, so the barriers are less sure. The edges are read just behind the relaxed atoms."]}, "run_times": ["structure search with the learned potential PET-MAD and D3 (120 atoms): 295 s on 16 vCPUs (AMD EPYC).", "r²SCAN+rVV10 potentials and edges of a bulk crystal in our DFT code (4 atoms): 5 s on 16 vCPUs (AMD EPYC).", "HSE06 band edges of a bulk crystal in our DFT code (4 atoms): 10 s on 16 vCPUs (AMD EPYC).", "r²SCAN+rVV10 relaxation of a slab in our DFT code, 7 runs (48 to 120 atoms): 80 to 545 s each on 16 vCPUs (Intel Xeon).", "r²SCAN+rVV10 single point of a slab in our DFT code, 7 runs (48 to 120 atoms): 73 to 542 s each on 16 vCPUs (Intel Xeon)."]}